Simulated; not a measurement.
{"material": "I4/mmm KrF₂(101) on Fd-3m Si(100)", "family": "junctions of semiconductors and insulators", "design": {"substrate": "Si", "film": "KrF2", "fit": 1}, "method": "Our DFT code. r²SCAN+rVV10 with PAW at 480 eV and a dipole correction, on two stoichiometric slabs that meet at one interface, in vacuum. A metal's slab is about 12 Å thick, and another's about 18 to 22 Å, or less in the densest crystals. The learned potential PET-MAD, with D3, thins the strained film, relaxes each slab's far face, and searches the placings of a few stored endings. It moves a magnetic metal, and some other magnets, only as a whole, and those thin as a usual metal does. For up to three pairs of endings, DFT then relaxes up to 6 Å on each side of the interface, with the rest of the film rigid, and the same atoms of each slab alone. The values are those of the pair with the highest work of separation less the cost of its two cuts, which is the potential's less what the bare slabs gain in DFT. Band edges are the unstrained bulk crystals' in HSE06, plus spin–orbit shifts from r²SCAN in VASP where an element is as heavy as Cu (in a magnet, only with Se, Br, Te or I). They are lined up by the atoms' potentials in each slab's middle, and followed to the interface along any field there. Where a metal's carriers enter r²SCAN's own bands, they are read just behind the relaxed atoms. The crystals were relaxed once beforehand in VASP's r²SCAN+rVV10, and PET-MAD ranked their faces.", "check_against_measurements": {"summary": "The valence offsets were compared with published measurements on 103 pairs, whatever face was measured, and the conduction offsets on 40, many of them derived from measured gaps. They were 0.91 and 0.93 eV off (root mean square). Half of the valence offsets were within 0.38 eV, but 19 missed by over 1 eV, and the worst by 3.9 eV. Sorted afterwards, those with a face that is said to be made neutral by a partly filled plane, or with a warning of a field, did no better than predicting no change, and those with a gap of over 6 eV were about 1.2 eV off. The work and the dipole are unchecked. About a fifth of the library was added after this comparison: most of its magnets, ordered alloys and semimetals, every crystal of over 24 atoms, and those with Pr, Nd or a noble gas.", "properties": {"valence offset": {"bar": "missed, with a mean error in a change of 0.92 eV, against a bar of 0.35 and 1.76 for predicting no change", "least_change_taken_as_resolved": "0.95 eV"}, "conduction offset": {"bar": "missed, with a mean error in a change of 0.70 eV, against a bar of 0.35 and 1.42 for predicting no change", "least_change_taken_as_resolved": "0.95 eV"}}}, "known_limit": "Our DFT code often warns that a k-mesh, which is shifted off Γ, lacks the crystal's symmetry. For 107 bulk crystals with that warning, the HSE06 gaps were within 0.1 eV of VASP's. Its effect on the slabs is untested.", "no_result": "In the learned potential PET-MAD the two crystals' atoms mix at once, so the search found no abrupt interface.", "run_times": ["r²SCAN+rVV10 potentials and edges of a bulk crystal in our DFT code, 2 runs (2 to 3 atoms): 4 to 5 s each on 16 vCPUs (AMD EPYC, Intel Xeon).", "HSE06 band edges of a bulk crystal in our DFT code, 2 runs (2 to 3 atoms): 5 to 6 s each on 16 vCPUs (AMD EPYC, Intel Xeon)."]}